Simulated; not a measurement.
{"property": "binding of a point defect to a dislocation", "host": "Mo", "host_structure": "bcc", "dislocation": "1/2⟨111⟩ screw dislocation", "burgers_vector": "1/2⟨111⟩, 2.71 Å long", "line": "⟨111⟩", "defect": "interstitial H", "series": ["Interstitials at the 1/2⟨111⟩ screw dislocation in Mo, by defect", "Interstitial H at the dislocations of Mo, by dislocation", "Interstitial H at the 1/2⟨111⟩ screw dislocation in bcc elements, by host"], "definition": "The defect's energy in the perfect crystal less that at its best place found at the core, each over the same cell without it, so that a positive value means attraction. The defect is defined by the atoms added and removed, and may take any shape.", "cell": "A periodic cell of 693 atoms, 8.1 Å long along the line, has two straight dislocations of opposite sign. Each lies 24 Å from the nearest other, and the cell was strained to cancel its mean normal stresses across the line, which leaves shear stresses of up to 0.2 GPa. One dislocation takes the defect.", "method": "Plane-wave PAW DFT in our DFT code, at 0 K, with no vibrations or spin–orbit coupling. Every run has a cutoff of 330 eV (the middle of its fade, and below the program's default for many elements) and Gaussian smearing of 0.25 eV. PBEsol relaxed the structures, at its own lattice. The values in r²SCAN and RPBE are single points on those, scaled to each one's own volume. Each supercell's energy follows our DFT code's search for lower electronic states, magnetic ones included. The reference is a perfect supercell of 216 atoms with the same length along the line. Forces are under 0.02 eV/Å, with the atoms over 11 Å across the line from the defect held, on a 1×1×2 k-mesh that is shifted by a quarter step. Half-shifted meshes of 2×2×6 and 3×3×8 in the two cells, run from the same moments with no new search, change PBEsol's binding by -0.05 eV, which is added to each method's value. They also decide between places within 0.08 eV.", "search": "At the core the learned potential PET-MAD made 82 relaxations, from unlike hollows and other places and from random leaps. DFT relaxed 4 structures: the lowest of those. The perfect crystal was searched likewise, with 1 in DFT.", "known_errors": "This kind of calculation narrowly missed its check against measurements. r²SCAN gave 9 of 13 bindings within a factor of 1.5 (median error 18%), while H in Al, N in Fe, O in Ta and Ag in Al were 36 to 70% too weak. Differences between like cases had 13 of 16 signs right, but a median error of 53%, where 50% was allowed. That covers only the hosts Al, Fe, Ni, Cu, Ag, Ta and W. In a test with embedded-atom potentials, this cell bound a vacancy 0% more strongly in W and 6% more strongly in Fe than a cell over twice as wide. In 5 DFT repeats, a line at least half as long again changed the binding by 0.015 eV (3%) on average. In 11 random cases, a search twice as wide and from another seed changed none by over 0.03 eV (3%). On nine bindings in Al, Cu, Mo and W, eight of them in smaller cells, r²SCAN in VASP differed by 0.012 eV (2%) on average, and by at most 0.035 eV (9%). On 27 in Al, Nb and Ta it differed by 0.029 eV (4%) on average, and most for Fe, whose moments differed too: by 0.12 eV (14%) in Ta, and by 0.23 eV in Nb, where our DFT code found no binding. In 58 tests of r²SCAN, PBEsol and RPBE on small cells, these settings gave forces within 0.5% of those at 600 eV with the default cores.", "binding_energy_eV": {"PBEsol": 0.5, "r²SCAN": 0.44, "RPBE": 0.43}, "agreement": "All find attraction. They span 0.07 eV, or 15% of their mean size.", "by_place": {"about": "PBEsol's binding at each unlike place that it relaxed, on the relaxations' mesh, plus the finer meshes' change of the best place's binding. So the other rows can be 0.1 eV off.", "columns": ["x from the core's middle (Å)", "y", "the clean site's volume (% over the crystal's)", "nearest atoms", "binding (eV)"], "rows": [[-0.9, -1.9, 2.4, "5 Mo at 1.94–2.02 Å", 0.5], [1.6, 0.5, 2.3, "5 Mo at 1.94–2.06 Å", 0.46], [0.3, -0.1, 3.4, "4 Mo at 1.84–1.88 Å", 0.45]]}, "structures_in_PBEsol": {"about": "Of the main states. Atoms are given in Å from the guest, with z along the line, and at the core y normal to {110}. The crystal's nearest neighbours are 2.71 Å apart. An interstitial's clean site is the six nearest atoms of the clean cell. A Löwdin charge depends on its basis, and suits only a comparison of the two places.", "clean_core": {"atoms_unlike_the_crystal's_by_common_neighbour_analysis_in_2.71_ang_of_line": {"other": 3}}, "at_the_core": {"ang_from_the_core's_middle": 2.1, "clean_site's_Voronoi_volume_percent_over_the_crystal's": 2.4, "nearest_atoms": "5 Mo at 1.94–2.02 Å", "host_atoms_that_moved_over_0.3_bonds": 0, "Lowdin_charge_e": -0.13, "moment_added_to_the_cell_muB": 0.0, "atoms": ["H 0.00 0.00 0.00", "Mo -0.47 1.34 -1.33", "Mo 0.96 -1.08 1.33", "Mo -1.70 -1.01 -0.05", "Mo -0.44 1.27 1.49", "Mo 0.92 -1.05 -1.46", "Mo 2.21 1.18 0.71", "Mo 2.19 1.18 -2.01", "Mo -3.00 1.23 0.53", "Mo -1.70 -1.01 2.66", "Mo -0.39 -3.22 -0.71", "Mo -1.71 -1.00 -2.76", "Mo 0.92 3.49 -0.26", "Mo 3.51 -1.02 -0.30", "Mo -0.40 -3.22 2.00", "Mo -3.00 1.22 -2.18", "Mo 2.21 -3.23 0.41", "Mo -1.71 3.50 -0.64"]}, "in_the_perfect_crystal": {"nearest_atoms": "4 Mo at 1.82–1.83 Å", "host_atoms_that_moved_over_0.3_bonds": 0, "Lowdin_charge_e": -0.13, "moment_added_to_the_cell_muB": 0.0, "atoms": ["H 0.00 0.00 0.00", "Mo -1.33 1.15 -0.47", "Mo 0.01 -1.16 1.41", "Mo 1.34 1.15 0.47", "Mo 0.01 -1.16 -1.41", "Mo -1.28 1.11 2.26", "Mo -2.56 -1.12 0.45", "Mo 1.29 1.11 -2.27", "Mo 2.58 -1.12 -0.45", "Mo 0.00 3.32 1.35", "Mo 1.29 1.10 3.16", "Mo -1.27 1.10 -3.17", "Mo -2.56 -1.11 -2.26", "Mo 0.01 3.32 -1.36", "Mo -1.27 -3.33 -0.45", "Mo 2.57 -1.11 2.26", "Mo 1.29 -3.33 0.45"]}}, "run_times": ["PBEsol relaxation of the host alone in the dipole's cell, with a search for lower electronic states, in our DFT code (693 atoms): 229 s on one H100.", "a search of a defect's sites and shapes, with the learned potential PET-MAD, 2 runs (216 to 693 atoms): 193 to 338 s each on 16 vCPUs (AMD EPYC).", "PBEsol relaxation of the defect in the dipole's cell, with a search for lower electronic states, in our DFT code, 4 runs (694 atoms): 212 to 220 s each on one H200.", "PBEsol single point of the host alone in the dipole's cell, on a finer mesh, in our DFT code (693 atoms): 78 s on one H200.", "PBEsol single point of the defect in the dipole's cell, on a finer mesh, in our DFT code, 3 runs (694 atoms): 75 to 84 s each on one H200.", "r²SCAN single point of the defect in the dipole's cell, with a search for lower electronic states, in our DFT code (694 atoms): 324 s on one H100.", "r²SCAN single point of the host alone in the dipole's cell, with a search for lower electronic states, in our DFT code (693 atoms): 332 s on one H200.", "RPBE single point of the defect in the dipole's cell, with a search for lower electronic states, in our DFT code (694 atoms): 183 s on one H200.", "RPBE single point of the host alone in the dipole's cell, with a search for lower electronic states, in our DFT code (693 atoms): 180 s on one H200.", "PBEsol relaxation of the host alone in the perfect supercell, with a search for lower electronic states, in our DFT code (216 atoms): 694 s on 16 vCPUs (AMD EPYC).", "PBEsol relaxation of the defect in the perfect supercell, with a search for lower electronic states, in our DFT code (217 atoms): 731 s on 16 vCPUs (AMD EPYC).", "PBEsol single point of the host alone in the perfect supercell, on a finer mesh, in our DFT code (216 atoms): 24 s on one H100.", "PBEsol single point of the defect in the perfect supercell, on a finer mesh, in our DFT code (217 atoms): 25 s on one H200.", "r²SCAN single point of the defect in the perfect supercell, with a search for lower electronic states, in our DFT code (217 atoms): 1,695 s on 16 vCPUs (AMD EPYC).", "r²SCAN single point of the host alone in the perfect supercell, with a search for lower electronic states, in our DFT code (216 atoms): 1,395 s on 16 vCPUs (AMD EPYC).", "RPBE single point of the defect in the perfect supercell, with a search for lower electronic states, in our DFT code (217 atoms): 718 s on 16 vCPUs (AMD EPYC).", "RPBE single point of the host alone in the perfect supercell, with a search for lower electronic states, in our DFT code (216 atoms): 748 s on 16 vCPUs (AMD EPYC)."]}